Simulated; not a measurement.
{"series": "Adsorption of the methylaluminium chlorides on bare NiO(100)", "what_changes": "the number of Cl", "about": "These values are gathered from the members' own records, and the series may have further members that aren't given here. A pair of members is compared in the methods that have both. The methods disagree on it if two put it in opposite orders, each by more than any stated margin, and it's otherwise too close to tell if one is within that margin. Signs are counted likewise. A percentage is null where the mean size is within the margin. Agreement between methods doesn't show that they're right.", "quantities": [{"quantity": "adsorption energy, in eV", "methods_and_checks": ["Plane-wave PAW DFT, with one adsorbate in a periodic slab's cell. A learned potential proposed the poses, r²SCAN+rVV10 relaxed the best, and the other functionals took its lowest structure, which they relaxed again on metals and left as it was elsewhere, so another form may be lower in them. Each value is for the lowest structure found in which the adsorbate stays whole, counted from the clean slab and the free adsorbate, and is negative for binding. A member that reacted in every start, or in effect in its lowest structure, is missing. Reactions weren't searched for and no barrier was calculated, so a member with no remark on a lower product may be only metastable too. Members can also differ in their cell, as each one's coverage shows, and unlike surfaces in their slab's thickness and in how fully they're ended."], "members": [{"member": "AlMe3", "note": "0.7 per nm²; Al bonded to the surface's O at 1.83 Å; counted from the monomer, though its vapour can be largely dimers; its class is unchecked against measurements", "r²SCAN+rVV10": -2.37, "rev-vdW-DF2": -2.0, "RPBE-D3": -2.02, "HSE06-D3": -2.31}, {"member": "AlMe2Cl", "note": "0.7 per nm²; Al bonded to the surface's O at 1.82 Å; counted from the monomer, though its vapour can be largely dimers; its class is unchecked against measurements", "r²SCAN+rVV10": -2.59, "rev-vdW-DF2": -2.21, "RPBE-D3": -2.2, "HSE06-D3": -2.59}, {"member": "AlCl3", "note": "0.7 per nm²; Al bonded to the surface's O at 1.78 Å; counted from the monomer, though its vapour can be largely dimers; its class is unchecked against measurements", "r²SCAN+rVV10": -3.09, "rev-vdW-DF2": -2.72, "RPBE-D3": -2.58, "HSE06-D3": -3.18}], "agreement": {"margin": 0.05, "all methods": {"on_each_member's_sign": {"agree": 3, "disagree": 0}, "on_each_pair's_order": {"agree": 3, "disagree": 0}}, "rev-vdW-DF2 against r²SCAN+rVV10": {"on_each_member's_sign": {"agree": 3, "disagree": 0}, "on_each_pair's_order": {"agree": 3, "disagree": 0}, "mean_difference": 0.373, "mean_absolute_difference_as_percent_of_the_mean_size": 13.9, "mean_absolute_difference_in_changes_between_members_as_percent_of_their_mean_size": 1.4}, "RPBE-D3 against r²SCAN+rVV10": {"on_each_member's_sign": {"agree": 3, "disagree": 0}, "on_each_pair's_order": {"agree": 3, "disagree": 0}, "mean_difference": 0.417, "mean_absolute_difference_as_percent_of_the_mean_size": 15.5, "mean_absolute_difference_in_changes_between_members_as_percent_of_their_mean_size": 22.2}, "HSE06-D3 against r²SCAN+rVV10": {"on_each_member's_sign": {"agree": 3, "disagree": 0}, "on_each_pair's_order": {"agree": 3, "disagree": 0}, "mean_difference": -0.01, "mean_absolute_difference_as_percent_of_the_mean_size": 1.9, "mean_absolute_difference_in_changes_between_members_as_percent_of_their_mean_size": 20.8}}}]}